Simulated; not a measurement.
{"formula": "Sr(BF4)(PF6)", "space_group": "P-62m", "property": "effective masses", "method": {"name": "r²SCAN without spin–orbit coupling or phonons, as the bare bands' conductivity masses, averaged over each edge's carriers at 300 K", "program": "The DFT code and BoltzTraP2 26.3.1", "known_error": "We have no test on bands as narrow as its holes', whose masses depend strongly on the functional, and whose real carriers often hop as small polarons, while in our tests the electrons' masses of 12 semiconductors were 8% off HSE06's."}, "notes": ["A carrier's mass is the harmonic mean over directions.", "The distance to the next band is the least at one k-point, among the states within 0.1 eV of the edge.", "Spin–orbit coupling splits a degenerate valence top, and can make the holes' density-of-states mass lighter.", "The remaining notes are on the crystal's structure and ground state.", "The gap of a halide in r²SCAN is typically 25 to 35% too narrow, by our tests."], "values": {"electron_mass_mₑ": 0.66, "electron_masses_by_direction_mₑ": {"in the ab plane": 0.67, "along c": 0.63}, "electron_density_of_states_mass_mₑ": 0.65, "effective_density_of_conduction_states_at_300_K_per_cm3": 1.3e+19, "conduction_bottom_at": "Γ", "distance_to_the_next_conduction_band_eV": 1.1, "hole_mass_mₑ": 14, "hole_masses_by_direction_mₑ": {"in the ab plane": 16, "along c": 11}, "hole_density_of_states_mass_mₑ": 13, "effective_density_of_valence_states_at_300_K_per_cm3": 1.2e+21, "valence_top_at": "Γ", "distance_to_the_next_valence_band_eV": 0.0}, "structure": {"cell": {"a": 10.005, "c": 5.909}, "sites": [["Sr", "1a", 0, 0, 0], ["Sr", "2d", "1/3", "2/3", 0.5], ["B", "3g", 0.2485, 0, 0.5], ["P", "3f", 0.5589, 0, 0], ["F", "3f", 0.4006, 0, 0], ["F", "3f", 0.7199, 0, 0], ["F", "6i", 0.1685, 0, 0.3064], ["F", "6k", 0.1312, 0.3955, 0.5], ["F", "12l", 0.1329, 0.6268, 0.1942]], "relaxed_in": "r²SCAN", "starting_structure": "a guess, made by putting other elements into another crystal's structure, and relaxing or resizing it with learned potentials"}, "ground_state": {"method": "r²SCAN", "program": "dft", "energy_above_hull_meV_per_atom": 0, "magnetic_order": "none"}, "notes_on_the_results": {"notes": ["Two bands meet at the valence top, to within 5 meV.", "The interpolation failed our checks on a uniform k-mesh of 112 points, so these masses are from one of 360, with any finer points near the band edges."]}, "run_times": {"this_property": ["r²SCAN single point with band energies, 10 runs (39 atoms, 36 k-points): from 13 s (bands at 16 k-points) to 2.4 min (bands at 320 k-points) on 16 vCPUs (AMD EPYC), summing to 12 min.", "BoltzTraP2, band interpolation and Boltzmann transport, 2 runs (39 atoms, 18 bands): 4 s (80 irreducible k-points) and 6 s (275 irreducible k-points) on 4 vCPUs (AMD EPYC).", "Together these used 3.3 vCPU-hours."]}}